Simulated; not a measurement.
{"material": "P4/nmm LaOCl(001) on P-62m CaAgP(10-10)", "family": "junctions of semiconductors and insulators", "design": {"substrate": "CaAgP", "film": "LaOCl", "fit": 1}, "method": "One abrupt interface between two stoichiometric slabs in vacuum, at 0 K, with the film strained to the substrate. Indices are on the axes of each space group's standard setting. Each crystal was relaxed beforehand in r²SCAN+rVV10 in VASP. The learned potential PET-MAD ranked its faces and endings, and with D3 chose the arrangement, and but for magnetic metals and some other magnets set the film's thinning and inner displacements and each slab's far face, which DFT holds as they are. r²SCAN+rVV10 in our DFT code (PAW, 480 eV, dipole correction) relaxed up to 6 Å on each side of the interface, and the same atoms of each slab alone, for up to three pairs of endings. The values are those of the pair whose joined cell has the lowest energy in that DFT, once their unlike far faces are allowed for. The joined cells have the same atoms, and what one far face costs more than another is taken from single points of the same method, on slabs as wide as one repeat of the ending, which have those far faces, as the potential relaxed them, under the same top. Band edges are those of the unstrained bulk crystals in HSE06, plus any spin–orbit shift, lined up by the atoms' potentials in each slab's middle, and followed to the interface along any field there. The spin–orbit shifts of CaAgP are HSE06's own, on that build. They're how far the whole zone's edges move, against the mean potential, when the coupling is turned on. The spin–orbit shifts of LaOCl are from r²SCAN in VASP.", "check_against_measurements": {"summary": "The valence offsets were compared with published measurements on 103 pairs, whatever face was measured, and the conduction offsets on 40, many of them derived from measured gaps. They were 0.91 and 0.93 eV off (root mean square). Half of the valence offsets were within 0.38 eV, but 19 missed by over 1 eV, and the worst by 3.9 eV. Sorted afterwards, those with a face that is said to be made neutral by a partly filled plane, or with a warning of a field, did no better than predicting no change, and those with a gap of over 6 eV were about 1.2 eV off. The work and the dipole are unchecked. About a fifth of the library was added after this comparison: most of its magnets, ordered alloys and semimetals, every crystal of over 24 atoms, and those with Pr, Nd or a noble gas.", "properties": {"valence offset": {"bar": "missed, with a mean error in a change of 0.92 eV, against a bar of 0.35 and 1.76 for predicting no change", "least_change_taken_as_resolved": "0.95 eV"}, "conduction offset": {"bar": "missed, with a mean error in a change of 0.70 eV, against a bar of 0.35 and 1.42 for predicting no change", "least_change_taken_as_resolved": "0.95 eV"}}}, "warnings": ["Nothing tests how far the two crystals would react in time, or whether this interface could be grown. Other faces, endings or oxygen contents can give very different values."], "caution": "Some of these results are doubtful; see the notes after them.", "substrate": {"formula": "CaAgP", "space_group": "P-62m", "lattice_lengths_A": [7.004, 7.004, 4.173], "face": "(10-10)", "cells_in_the_ending": 1, "outer_planes_before_relaxing": "CaAgP, Ag at 1.5 Å, P at 2.0 Å, Ca at 2.5 Å", "on_the_relaxed_bare_face": "each element's outermost atom lies at a depth of 0.0 Å for Ca, 0.0 Å for P and 0.2 Å for Ag", "hse06_gap_eV": 0.14, "r2scan_rvv10_gap_without_spin_orbit_coupling_eV": 0.08, "spin_orbit_coupling_included": true, "bare_ionisation_energy_eV": 3.31, "bare_electron_affinity_eV": 3.17}, "film": {"formula": "LaOCl", "space_group": "P4/nmm", "lattice_lengths_A": [4.099, 4.099, 6.889], "face": "(001)", "cells_in_the_ending": 1, "outer_planes_before_relaxing": "Cl, La at 1.3 Å, O₂ at 2.5 Å", "on_the_relaxed_bare_face": "each element's outermost atom lies at a depth of 0.0 Å for Cl, 1.4 Å for La and 2.5 Å for O", "note": "The lattice lengths are the unstrained crystal's, and the bare levels the strained film's.", "hse06_gap_eV": 5.6, "r2scan_rvv10_gap_without_spin_orbit_coupling_eV": 4.47, "spin_orbit_coupling_included": true, "bare_ionisation_energy_eV": 8.02, "bare_electron_affinity_eV": 2.42}, "fit": "5 cells of LaOCl(001) on 3 of CaAgP(10-10), with [100] along [0001], in 87.7 Å² and 198 atoms; the film is strained by +2.5% and +1.8% in the plane and −2.2% along its normal", "values": {"valence_offset_eV": -4.52, "conduction_offset_eV": 0.94, "work_of_separation_J_per_m2": 0.66, "shortest_distance_across_A": 2.72, "interface_dipole_eV": 0.19, "alignment": "straddling (type I), with the lower conduction edge in CaAgP and the higher valence edge in CaAgP"}, "standard_errors": {}, "definitions": {"valence_offset_eV": "The film's valence edge less the substrate's.", "conduction_offset_eV": "The film's conduction edge less the substrate's.", "work_of_separation_J_per_m2": "The energy to part the interface into two relaxed slabs, with the film still strained.", "shortest_distance_across_A": "The shortest distance between an atom of the substrate and one of the film.", "interface_dipole_eV": "How far joining raises the film's levels against the substrate's, from where a common vacuum level puts them."}, "search": ["the learned potential PET-MAD, with D3's dispersion, relaxed 30 placings of 3 pairs of endings, and has a work of separation of 0.78 J/m² for this one", "CaAgP ends, before relaxing and in one cell of its face, in CaAgP, Ag at 1.5 Å, P at 2.0 Å, Ca at 2.5 Å", "LaOCl ends, before relaxing and in one cell of its face, in Cl, La at 1.3 Å, O₂ at 2.5 Å"], "other_endings": ["in the same DFT with CaAgP ending in Ag, P at 0.5 Å, Ca at 1.0 Å, Ca at 2.0 Å, which ranks 0.12 J/m² behind: valence offset −4.34 eV, conduction offset +1.12 eV, dipole +0.08 eV and work of separation 0.69 J/m², with a bare ionisation energy of 3.66 eV for CaAgP and Cl–Ca nearest across (its joined cell's furthest atom, of Cl, moved 0.58 Å)", "in the same DFT with CaAgP ending in Ca, P at 0.5 Å, Ag at 1.0 Å, CaAgP at 2.5 Å, which ranks 0.17 J/m² behind: valence offset −4.93 eV, conduction offset +0.53 eV, dipole +0.57 eV and work of separation 0.53 J/m², with a bare ionisation energy of 2.54 eV for CaAgP and Cl–Ca nearest across (its joined cell's furthest atom, of Cl, moved 0.66 Å)"], "bonding": "shortest distance across 2.72 Å (Cl–Ag, the film's atom first); contacts within 1.17 times their covalent radii and 0.7 Å of both atoms' shortest: Cl–Ag 1.1 per nm² at 2.72 Å, Cl–Ca 6.8 per nm² at 2.92–2.98 Å, La–P 2.3 per nm² at 3.25–3.44 Å", "structure": {"cell_A": [[4.173, 0.0, 0.0], [0.0, 21.012, 0.0], [0.0, 0.0, 57.6]], "symbols": "Ag P Ca Ca P Ag Ca Ag P Ag P Ca Ca P Ag Ca Ag P Ag P Ca Ca P Ag Ca Ag P Ag P Ca Ca P Ag Ca Ag P Ag P Ca Ca P Ag Ca Ag P Ag P Ca Ca P Ag Ca Ag P Ag P Ca Ca P Ag Ca Ag P Ag P Ca Ca P Ag Ca Ag P Ag P Ca Ca P Ag Ca Ag P Ag P Ca Ca P Ag Ca Ag P Ag P Ca Ca P Ag Ca Ag P Ag P Ca Ca P Ag Ca Ag P Cl La O O La Cl Cl La O O La Cl Cl La O O La Cl Cl La O O La Cl Cl La O O La Cl Cl La O O La Cl Cl La O O La Cl Cl La O O La Cl Cl La O O La Cl Cl La O O La Cl Cl La O O La Cl Cl La O O La Cl Cl La O O La Cl Cl La O O La Cl Cl La O O La Cl", "substrate_atoms": 108, "positions_from_the_learned_potential_A": [[2.09, 1.21, 7.22], [2.09, 3.64, 7.48], [0.0, 5.49, 7.74], [4.17, 2.21, 9.03], [2.09, 6.98, 9.43], [2.08, 4.42, 9.97], [4.17, 6.4, 11.44], [2.09, 1.75, 11.47], [0.0, 3.53, 11.54], [2.09, 4.38, 12.99], [2.09, 0.0, 13.48], [0.0, 2.06, 13.97], [0.0, 5.56, 15.03], [2.09, 3.5, 15.51], [2.09, 0.88, 16.01], [0.0, 2.89, 17.53], [2.09, 5.25, 17.53], [0.0, 7.0, 17.53], [2.09, 0.88, 19.05], [2.09, 3.5, 19.55], [0.0, 5.56, 20.03], [0.0, 2.06, 21.09], [2.09, 7.0, 21.57], [2.09, 4.38, 22.07], [0.0, 6.39, 23.59], [2.09, 1.74, 23.59], [0.0, 3.5, 23.59], [2.08, 4.38, 25.11], [2.08, 21.0, 25.61], [0.0, 2.03, 26.14], [4.17, 5.61, 27.11], [2.09, 3.53, 27.72], [2.09, 0.88, 28.2], [0.0, 2.83, 29.63], [2.08, 5.54, 29.41], [0.0, 0.03, 29.6], [2.09, 8.21, 7.22], [2.09, 10.65, 7.48], [0.0, 12.49, 7.74], [4.17, 9.22, 9.03], [2.09, 13.98, 9.43], [2.08, 11.42, 9.97], [4.17, 13.41, 11.44], [2.09, 8.76, 11.47], [0.0, 10.53, 11.54], [2.09, 11.39, 12.99], [2.09, 7.0, 13.48], [0.0, 9.06, 13.97], [0.0, 12.56, 15.03], [2.09, 10.51, 15.51], [2.09, 7.88, 16.01], [0.0, 9.89, 17.53], [2.09, 12.25, 17.53], [0.0, 14.01, 17.53], [2.09, 7.88, 19.05], [2.09, 10.51, 19.55], [0.0, 12.56, 20.03], [0.0, 9.06, 21.09], [2.09, 14.01, 21.57], [2.09, 11.39, 22.07], [0.0, 13.4, 23.59], [2.09, 8.75, 23.59], [0.0, 10.51, 23.59], [2.08, 11.38, 25.07], [2.09, 6.99, 25.55], [0.0, 9.01, 26.09], [0.0, 12.54, 27.06], [2.09, 10.52, 27.56], [2.09, 7.99, 28.12], [0.0, 10.01, 29.51], [2.09, 12.39, 29.39], [0.0, 7.21, 29.47], [2.09, 15.22, 7.22], [2.09, 17.65, 7.48], [0.0, 19.5, 7.74], [4.17, 16.22, 9.03], [2.09, 20.99, 9.43], [2.08, 18.43, 9.97], [4.17, 20.41, 11.44], [2.09, 15.76, 11.47], [0.0, 17.54, 11.54], [2.09, 18.39, 12.99], [2.09, 14.01, 13.48], [0.0, 16.07, 13.97], [0.0, 19.57, 15.03], [2.09, 17.51, 15.51], [2.09, 14.89, 16.01], [0.0, 16.9, 17.53], [2.09, 19.25, 17.53], [0.0, 21.01, 17.53], [2.09, 14.89, 19.05], [2.09, 17.51, 19.55], [0.0, 19.57, 20.03], [0.0, 16.07, 21.09], [2.09, 21.01, 21.57], [2.09, 18.39, 22.07], [0.0, 20.4, 23.59], [2.09, 15.75, 23.59], [0.0, 17.51, 23.59], [2.08, 18.39, 25.12], [2.09, 14.01, 25.58], [4.17, 16.05, 26.08], [4.17, 19.56, 27.16], [2.08, 17.4, 27.76], [2.09, 14.81, 28.09], [4.17, 16.58, 29.66], [2.08, 19.35, 29.42], [0.0, 13.69, 29.74], [0.01, 4.54, 50.38], [2.1, 2.44, 49.0], [2.1, 4.54, 47.83], [0.02, 2.44, 47.83], [0.02, 4.54, 46.67], [2.1, 2.44, 45.33], [0.01, 4.54, 43.56], [2.1, 2.44, 42.25], [2.1, 4.54, 41.08], [0.01, 2.44, 41.08], [0.01, 4.54, 39.91], [2.1, 2.44, 38.6], [0.01, 4.54, 36.82], [2.1, 2.4, 35.53], [2.1, 4.5, 34.48], [0.02, 2.41, 34.28], [0.01, 4.58, 33.34], [2.1, 2.77, 31.65], [0.01, 0.34, 50.38], [2.1, 19.25, 49.0], [2.1, 0.34, 47.83], [0.02, 19.25, 47.83], [0.02, 0.34, 46.67], [2.1, 19.25, 45.33], [0.01, 0.34, 43.56], [2.1, 19.25, 42.25], [2.1, 0.34, 41.08], [0.01, 19.25, 41.08], [0.01, 0.34, 39.91], [2.1, 19.25, 38.6], [0.01, 0.34, 36.82], [2.1, 19.34, 35.6], [2.1, 0.37, 34.27], [0.02, 19.33, 34.45], [0.01, 0.31, 33.11], [2.1, 19.16, 32.06], [0.01, 17.15, 50.38], [2.1, 15.05, 49.0], [2.1, 17.15, 47.83], [0.02, 15.05, 47.83], [0.02, 17.15, 46.67], [2.1, 15.05, 45.33], [0.01, 17.15, 43.56], [2.1, 15.05, 42.25], [2.1, 17.15, 41.08], [0.01, 15.05, 41.08], [0.01, 17.15, 39.91], [2.1, 15.05, 38.6], [0.01, 17.15, 36.82], [2.1, 14.97, 35.51], [2.1, 17.13, 34.53], [0.02, 14.99, 34.26], [0.01, 17.23, 33.43], [2.1, 15.9, 31.55], [0.01, 12.95, 50.38], [2.1, 10.84, 49.0], [2.1, 12.95, 47.83], [0.02, 10.84, 47.83], [0.02, 12.95, 46.67], [2.1, 10.85, 45.33], [0.01, 12.95, 43.56], [2.1, 10.85, 42.25], [2.1, 12.95, 41.08], [0.01, 10.85, 41.08], [0.01, 12.95, 39.91], [2.1, 10.85, 38.6], [0.01, 12.95, 36.82], [2.1, 10.85, 35.38], [2.1, 12.95, 34.09], [0.02, 10.85, 34.16], [0.01, 12.98, 32.97], [2.1, 10.37, 31.55], [0.01, 8.75, 50.38], [2.1, 6.64, 49.0], [2.1, 8.74, 47.83], [0.02, 6.64, 47.83], [0.02, 8.75, 46.67], [2.1, 6.64, 45.33], [0.01, 8.74, 43.56], [2.1, 6.64, 42.25], [2.1, 8.74, 41.08], [0.01, 6.64, 41.08], [0.01, 8.74, 39.91], [2.1, 6.64, 38.6], [0.01, 8.74, 36.82], [2.1, 6.65, 35.63], [2.1, 8.73, 34.34], [0.02, 6.64, 34.48], [0.01, 8.58, 33.18], [2.1, 6.45, 32.1]], "relaxed_positions_A": [[2.09, 1.21, 7.22], [2.09, 3.64, 7.48], [0.0, 5.49, 7.74], [4.17, 2.21, 9.03], [2.09, 6.98, 9.43], [2.08, 4.42, 9.97], [4.17, 6.4, 11.44], [2.09, 1.75, 11.47], [0.0, 3.53, 11.54], [2.09, 4.38, 12.99], [2.09, 0.0, 13.48], [0.0, 2.06, 13.97], [0.0, 5.56, 15.03], [2.09, 3.5, 15.51], [2.09, 0.88, 16.01], [0.0, 2.89, 17.53], [2.09, 5.25, 17.53], [0.0, 7.0, 17.53], [2.09, 0.88, 19.05], [2.09, 3.5, 19.55], [0.0, 5.56, 20.03], [0.0, 2.06, 21.09], [2.09, 7.0, 21.57], [2.09, 4.38, 22.07], [0.0, 6.39, 23.59], [2.09, 1.74, 23.59], [0.0, 3.5, 23.59], [2.09, 4.38, 25.12], [2.09, 21.0, 25.62], [0.0, 2.04, 26.13], [4.17, 5.61, 27.15], [2.09, 3.51, 27.72], [2.09, 0.89, 28.19], [0.0, 2.84, 29.62], [2.09, 5.54, 29.41], [0.0, 0.04, 29.68], [2.09, 8.21, 7.22], [2.09, 10.65, 7.48], [0.0, 12.49, 7.74], [4.17, 9.22, 9.03], [2.09, 13.98, 9.43], [2.08, 11.42, 9.97], [4.17, 13.41, 11.44], [2.09, 8.76, 11.47], [0.0, 10.53, 11.54], [2.09, 11.39, 12.99], [2.09, 7.0, 13.48], [0.0, 9.06, 13.97], [0.0, 12.56, 15.03], [2.09, 10.51, 15.51], [2.09, 7.88, 16.01], [0.0, 9.89, 17.53], [2.09, 12.25, 17.53], [0.0, 14.01, 17.53], [2.09, 7.88, 19.05], [2.09, 10.51, 19.55], [0.0, 12.56, 20.03], [0.0, 9.06, 21.09], [2.09, 14.01, 21.57], [2.09, 11.39, 22.07], [0.0, 13.4, 23.59], [2.09, 8.75, 23.59], [0.0, 10.51, 23.59], [2.09, 11.37, 25.07], [2.09, 7.0, 25.57], [0.0, 9.02, 26.08], [0.0, 12.54, 27.09], [2.09, 10.51, 27.58], [2.09, 7.98, 28.12], [0.0, 9.99, 29.52], [2.09, 12.41, 29.4], [0.0, 7.2, 29.55], [2.09, 15.22, 7.22], [2.09, 17.65, 7.48], [0.0, 19.5, 7.74], [4.17, 16.22, 9.03], [2.09, 20.99, 9.43], [2.08, 18.43, 9.97], [4.17, 20.41, 11.44], [2.09, 15.76, 11.47], [0.0, 17.54, 11.54], [2.09, 18.39, 12.99], [2.09, 14.01, 13.48], [0.0, 16.07, 13.97], [0.0, 19.57, 15.03], [2.09, 17.51, 15.51], [2.09, 14.89, 16.01], [0.0, 16.9, 17.53], [2.09, 19.25, 17.53], [0.0, 21.01, 17.53], [2.09, 14.89, 19.05], [2.09, 17.51, 19.55], [0.0, 19.57, 20.03], [0.0, 16.07, 21.09], [2.09, 21.01, 21.57], [2.09, 18.39, 22.07], [0.0, 20.4, 23.59], [2.09, 15.75, 23.59], [0.0, 17.51, 23.59], [2.09, 18.4, 25.12], [2.09, 14.01, 25.58], [4.17, 16.06, 26.07], [4.17, 19.58, 27.2], [2.09, 17.41, 27.76], [2.09, 14.82, 28.09], [4.17, 16.58, 29.65], [2.08, 19.38, 29.43], [0.0, 13.71, 29.8], [0.01, 4.58, 50.43], [2.1, 2.47, 49.04], [2.1, 4.58, 47.87], [0.01, 2.48, 47.88], [0.01, 4.58, 46.71], [2.1, 2.48, 45.38], [0.01, 4.58, 43.6], [2.1, 2.48, 42.29], [2.1, 4.58, 41.12], [0.01, 2.48, 41.12], [0.01, 4.58, 39.95], [2.1, 2.48, 38.64], [0.01, 4.58, 36.87], [2.1, 2.44, 35.54], [2.1, 4.54, 34.51], [0.01, 2.45, 34.31], [0.01, 4.62, 33.34], [2.09, 2.81, 31.7], [0.01, 0.38, 50.43], [2.1, 19.28, 49.04], [2.1, 0.38, 47.87], [0.01, 19.29, 47.88], [0.01, 0.38, 46.71], [2.1, 19.29, 45.38], [0.01, 0.38, 43.6], [2.1, 19.29, 42.29], [2.1, 0.38, 41.12], [0.01, 19.29, 41.12], [0.01, 0.38, 39.95], [2.1, 19.29, 38.64], [0.01, 0.38, 36.87], [2.1, 19.37, 35.61], [2.1, 0.41, 34.3], [0.01, 19.36, 34.49], [0.01, 0.35, 33.1], [2.1, 19.2, 32.14], [0.01, 17.19, 50.43], [2.1, 15.08, 49.04], [2.1, 17.18, 47.87], [0.01, 15.08, 47.88], [0.01, 17.19, 46.71], [2.1, 15.08, 45.38], [0.01, 17.18, 43.6], [2.1, 15.08, 42.29], [2.1, 17.18, 41.12], [0.01, 15.08, 41.12], [0.01, 17.18, 39.95], [2.1, 15.08, 38.64], [0.01, 17.18, 36.87], [2.1, 15.01, 35.53], [2.1, 17.17, 34.57], [0.01, 15.04, 34.3], [0.01, 17.27, 33.44], [2.09, 15.96, 31.61], [0.01, 12.98, 50.43], [2.1, 10.88, 49.04], [2.1, 12.98, 47.87], [0.01, 10.88, 47.88], [0.01, 12.98, 46.71], [2.1, 10.88, 45.38], [0.01, 12.98, 43.6], [2.1, 10.88, 42.29], [2.1, 12.98, 41.12], [0.01, 10.88, 41.12], [0.01, 12.98, 39.95], [2.1, 10.88, 38.64], [0.01, 12.98, 36.87], [2.1, 10.88, 35.39], [2.1, 13.0, 34.12], [0.01, 10.89, 34.19], [0.01, 13.03, 32.98], [2.09, 10.4, 31.6], [0.01, 8.78, 50.43], [2.1, 6.68, 49.04], [2.1, 8.78, 47.87], [0.01, 6.68, 47.88], [0.01, 8.78, 46.71], [2.1, 6.68, 45.38], [0.01, 8.78, 43.6], [2.1, 6.68, 42.29], [2.1, 8.78, 41.12], [0.01, 6.68, 41.12], [0.01, 8.78, 39.95], [2.1, 6.68, 38.64], [0.01, 8.78, 36.87], [2.1, 6.68, 35.65], [2.1, 8.77, 34.39], [0.01, 6.67, 34.53], [0.01, 8.61, 33.19], [2.09, 6.53, 32.2]], "largest_force_eV_per_A": 0.026}, "notes_on_the_results": {"warnings": ["The comparison with measurements ranked the pairs of endings by their works of separation less the learned potential's costs of cutting their faces, and wasn't repeated with this ranking.", "The comparison with measurements had no search of the whole zone, and took every spin–orbit shift from r²SCAN, so it doesn't test how the edges of CaAgP are found here."]}, "run_times": ["structure search with the learned potential PET-MAD and D3 (198 atoms): 181 s on 16 vCPUs (Intel Xeon).", "r²SCAN+rVV10 potentials and edges of a bulk crystal in our DFT code, 2 runs (6 to 9 atoms): 6 to 7 s each on 16 vCPUs (AMD EPYC).", "HSE06 band edges of a bulk crystal in our DFT code, 2 runs (6 to 9 atoms): 8 to 9 s each on 16 vCPUs (AMD EPYC).", "r²SCAN+rVV10 relaxation of a slab in our DFT code, 7 runs (90 to 198 atoms): 167 to 3,054 s each on 16 vCPUs (AMD EPYC, Intel Xeon).", "r²SCAN+rVV10 single point of a slab in our DFT code, 3 runs (198 atoms): 282 to 867 s each on 60 vCPUs (Intel Xeon).", "r²SCAN+rVV10 single point of a slab in our DFT code, 4 runs (90 to 108 atoms): 98 to 368 s each on 16 vCPUs (AMD EPYC, Intel Xeon).", "r²SCAN+rVV10 single points of two or three slabs that differ in their far faces, for the ranking, in our DFT code, 2 runs (36 to 45 atoms): 329 to 504 s each on 16 vCPUs (Intel Xeon).", "HSE06 band edges of CaAgP, at listed points and over the zone, in our DFT code (9 atoms): 17 s on 16 vCPUs (Intel Xeon).", "HSE06 band edges of CaAgP over the zone, without and with spin–orbit coupling, each started from r²SCAN, in our DFT code (9 atoms): 111 s on 16 vCPUs (Intel Xeon).", "HSE06 band edges of LaOCl, at listed points and over the zone, in our DFT code (6 atoms): 9 s on 16 vCPUs (AMD EPYC)."]}